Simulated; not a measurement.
{"film": "amorphous In–Ga–Zn oxide (In:Ga:Zn = 5:1:6)", "defect": "one Cl in place of an O", "series": "Cl atoms in place of O in amorphous In–Ga–Zn oxide (In:Ga:Zn = 5:1:6), from site to site", "method": "Plane-wave PAW DFT in our DFT code, at the one k-point (¼, ¼, ¼) and at the film's own fixed lattice. r²SCAN found the structures, with the middle of a smooth cutoff at 330 eV in the searches and then at 540 eV. HSE06, DD-PBE0 and HISS are single points at those structures, at 510 eV. DD-PBE0 has 1/ε∞ = 0.256 of exact exchange, by the film's calculated ε∞, and HISS is a double range-separated hybrid. An even number of electrons was relaxed without spin, and then tested for a lower magnetic state in r²SCAN, but not in the hybrids. \"HSE06, relaxed\" is no single point, but has each structure converged again in HSE06. At each charge DFT relaxed starting structures about the site. Where a first round of those gave a form of the wanted sort, with an even number of electrons, a learned potential proposed more. The lowest form of that sort was taken, which needn't be the lowest in the cell. Where hops were searched, it then settled, step by step, into any lower minimum that it reaches with its charge kept, either over less than 0.2 eV or, if that minimum is no hop away, by a way no higher than its lowest hop. The film wasn't annealed about it. At +1 it's the ion Cl⁻ at the chosen O's site, or within 2.5 Å of it. At −1, r²SCAN searched for a form that traps two further electrons on metals, of which one lies within 4.2 Å of that site or of the ion. Where there is none, or the level (+1/−1) lies over the conduction edge, it's a shallow donor as far as this search shows, and any such trap is at most metastable. Its starts had the ion at or beside its site, so that form and level are for an ion that has had no time to diffuse away. Parting into a neutral vacancy and a distant ion is often lower, and is estimated apart, where both were calculated. That adds the vacancy's formation energy to that of the added ion that is its cell's lowest in r²SCAN, with no interaction or barrier. Charge 0 wasn't searched, since all three traps of one electron that we tested gave it to the band in a larger cell. A hop moves the defect by over 1.5 Å, or changes which anions are bonded to each other. It keeps its charge all the way, and in r²SCAN has a barrier back of at least 0.15 eV. Ways on which the charge leaves for a band weren't aimed at, and don't count. A move of under 2.5 Å counts only if the ion both loses a metal and gains one. Changing places with an O was hardly searched. A hop may only cross the void that it's in, and leaving that can take several times as much, so the lowest doesn't show how mobile it is. Its hops were aimed at places between the film's atoms. Most leave its own site vacant, though an O may move in. Those by way of a second vacancy, which may be far lower, weren't searched. A hop's barrier is r²SCAN's highest saddle over the start, with no zero-point energy or correction for images. Where it has several, those within 0.1 eV of that one were tested too, and some lower ones, as where its prefactor is large. Its rate adds the waiting time over any of them that lengthens the wait by a quarter or more in some method. An untested one may still be the slowest. A rate is along that one way, and counts no time in any minimum but the start. A hop's end may fall further. A single hop may be undone, so these aren't the activation energies of diffusion. Climbing-image nudged elastic bands (NEBs) ran towards the likeliest neighbouring minima. A saddle was sought at each hump, and any that converged was relaxed down both sides, until saddles, or NEBs with no hump, joined the two ends, or a few rounds had run. The lowest hops found are given, with each sort of end in turn. Rates are from harmonic transition-state theory with quantum modes and no thermal expansion, times Skodje and Truhlar's tunnelling factor for a parabolic barrier. A prefactor is one saddle's rate divided by exp(−barrier/kT), so it includes the zero-point energy, which the barrier leaves out. Every method's rate has r²SCAN's prefactor, in which any other mode within 15 cm⁻¹ of zero counts as 15. The modes are the whole cell's, at the lower cutoff. Structures and charges are r²SCAN's. A way that was still unjoined after a few rounds of NEBs was dropped, unless those put it under every joined hop, in which case more were run. In, Ga and Zn count as bonded to O, F or N within 2.65, 2.35 and 2.5 Å, and to Cl within 0.35 more. Two anions are bonded within 2.1 Å, or 2.3 with Cl. A metal's count of O leaves out an added O₂. Its bond to O is broken or made if it passes that length by 0.15 Å on both sides.", "film's_making": "The film is modelled by 7 cubic, periodic and stoichiometric cells of 162 atoms, with no surface and no hydrogen of their own. A learned potential cooled each from a melt, at 10 K/ps from 1,900 to 700 K, at no pressure. 1 more of this film's cells was dropped for beginning to crystallise. r²SCAN relaxed the cells to zero pressure, though a cube keeps a shear stress of about 1 GPa, and aged them: it put a vacancy (neutral, and +2) or a proton at each O, or a hydride beside each metal atom, relaxed, undid that and relaxed again, and kept any form that was over 0.04 eV lower with no O–O or metal–metal bond. A wider search can still find lower ones. A sputtered or ALD film isn't made so, and its structure may differ.", "known_errors": "At 14 sites of seven such defects in two compositions, r²SCAN's search was repeated with about twice the starts and paths. Two, of F and Cl in an O's place, found lower starts and hadn't ended. Of the others' 14 lowest barriers, eight stayed within 0.05 eV, and six fell, by 3 to 23%, so a lower hop is often missed. Converged again in cells four times as large, in r²SCAN at the lower cutoff, 13 barriers moved by 0.06 eV (root mean square; 4% of their mean), and one of them by about 20%. Another, which moves 26 atoms, didn't converge there. At the same structures, 94 r²SCAN barriers, none of them O₂'s, differed in VASP by 0.05 eV (root mean square; 4% of their mean), and the oxide ion's by 9%. Against the RPA at the same structures, 131 barriers of F, Cl, N₂ and the oxide ion differed by 8% in r²SCAN, 4% in HSE06, 5% in DD-PBE0 and 14% in HISS (root mean squares, over their mean of 1.3 eV). These defects' prefactors weren't tested, and nor was the harmonic approximation.", "lab_check": "We know of no measured barrier or rate that is surely this defect's, so these values are unchecked.", "cell": {"atoms": "In30 Ga6 Zn36 O90", "side_Å": 12.66, "film's_density_g/cm³": 6.14}, "site": "cell 1, site 137 (InZn3), an O that was chosen at random, apart from its cell's others", "charges": [{"charge": "+1", "start": {"it_is": "a chloride ion", "its_anions": [{"atom": "Cl", "its_metals_(and_how_many_O_each_has)": "Zn at 2.28 Å (3 O), In at 2.78 Å (4 O), Zn at 2.81 Å (4 O)", "Bader_charge_e": -0.68}]}, "search": "36 relaxations at neighbouring places, 40 NEBs and 29 saddles, some of which may be the same", "hops": [{"hop": "Cl moves to another place", "its_move_Å": 2.01, "its_metals": {"kept": "In", "lost": "Zn2", "gained": "InZn"}, "from_its_site_at_the_start_and_the_end_Å": [0.5, 2.4], "an_O_ends_within_1_Å_of_where_it_was": false, "saddles_on_the_way": 4, "film's_change": {"furthest_move": "O by 3.66 Å", "move_over_0.5_Å": "10 O, 3 In, 1 Cl and 5 Zn", "bonds_broken": "8 In–O and 7 Zn–O", "bonds_made": "7 In–O and 9 Zn–O"}, "saddle": {"its_unstable_mode_moves_most": "O", "its_anions": [{"atom": "Cl", "its_metals_(and_how_many_O_each_has)": "Zn at 2.24 Å (3 O), Zn at 2.53 Å (4 O), Zn at 2.71 Å (4 O), In at 2.74 Å (5 O)", "Bader_charge_e": -0.65}], "moving_O's_metals": "In at 2.01 Å (5 O), In at 2.09 Å (5 O), In at 2.12 Å (5 O)", "atoms_within_3.5_Å_of_the_moving_O_xyz": "O 0.00 0.00 0.00; In -1.39 -0.95 1.10; In 1.62 1.13 -0.69; In -0.48 -0.48 -2.01; Cl 1.81 0.32 1.92; O -2.15 -1.23 -1.01; O 0.09 1.86 -1.97; O 1.56 -0.70 -2.11; O -0.60 -2.89 1.36; O -2.84 1.61 -0.75; Ga -1.55 2.63 -1.50; In 1.14 -3.20 0.27; O -0.78 -1.06 3.23"}, "end": {"it_is": "a chloride ion", "its_anions": [{"atom": "Cl", "its_metals_(and_how_many_O_each_has)": "Zn at 2.32 Å (4 O), In at 2.49 Å (4 O), In at 2.68 Å (5 O)", "Bader_charge_e": -0.63}]}, "end_over_the_start_eV": {"r²SCAN": 1.5, "HSE06": 1.42, "DD-PBE0": 1.42, "HISS": 1.44, "HSE06, relaxed": 1.41}, "barrier_eV": {"r²SCAN": 1.79, "HSE06": 1.74, "DD-PBE0": 1.74, "HISS": 1.77, "HSE06, relaxed": 1.72}, "barrier's_range_across_methods": {"eV": 0.07, "percent_of_their_mean": 4}, "notes": ["It has no rates, as the start or the saddle has another imaginary mode, or the saddle none.", "Much of the cell rearranges on the way, so its barrier and prefactor may depend strongly on the cell's size."]}], "barriers_of_the_other_hops_that_were_found,_in_r²SCAN_at_the_lower_cutoff_eV": [2.45, 2.76, 2.95, 3.05], "notes": ["While its hops were searched, it settled 0.23 eV under the first search's lowest form, in r²SCAN, and they start from there.", "r²SCAN's search also met a minimum 0.45 eV under the start, with the defect 3.4 Å away and 17 of the atoms moved by over 0.5 Å. That may be a gain of the film's own."]}], "note_on_the_runs": "A run of rough relaxations has up to four, with the time of all and the steps of the longest.", "run_times": ["rough r²SCAN relaxations of a search, in our DFT code, 10 runs (162 atoms): 519 to 2,097 s each on 4 vCPUs (AMD EPYC, Intel Xeon).", "rough r²SCAN bands, with their saddles and descents, in our DFT code, 40 runs (162 atoms): 181 to 7,318 s each on 4 vCPUs (AMD EPYC, Intel Xeon).", "r²SCAN saddle search and single point, in our DFT code (162 atoms): 236 s on 8 vCPUs (AMD EPYC).", "single points in HSE06, DD-PBE0, HISS, with the search for lower states, in our DFT code, 2 runs (162 atoms): 41 to 44 s each on one H100.", "HSE06 saddle search and single point, in our DFT code (162 atoms): 41 s on one H100.", "r²SCAN relaxation and single point, in our DFT code (162 atoms): 612 s on 8 vCPUs (Intel Xeon).", "HSE06 relaxation and single point, in our DFT code (162 atoms): 21 s on one H100.", "the whole cell's rough r²SCAN force constants, by finite differences, in our DFT code, 2 runs (162 atoms): 186 to 197 s each on one H100."]}